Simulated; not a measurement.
{"subject": "Segregation of Cl to the Σ11 (332)[1-10] symmetric tilt boundary of Cu (fcc)", "series": ["Guests at the Σ11 (332)[1-10] symmetric tilt boundary of Cu (fcc), in which the guest changes", "Cl at the grain boundaries of Cu (fcc), in which the boundary changes", "Cl at the Σ11 (332)[1-10] symmetric tilt boundary of fcc metals, in which the host changes"], "method": "Plane-wave PAW r²SCAN, at a cutoff of 450 eV, with no spin–orbit coupling, zero-point energy or entropy. The periodic cell has 248 sites and one guest for every 1.20 nm² of the boundary, 10.1 Å from its images. Its size is fixed, and its second boundary, whose atoms are held, is 12.1 Å away. The learned potential PET-MAD proposed forms at the boundary from 68 starts. r²SCAN relaxed 8 of those forms, mostly the likeliest to be lowest. The perfect crystal, in a cell of 108 sites, was searched likewise. The starts had the guest both on sites and in holes, and an atom that it replaces goes to the perfect crystal. A guest beside a vacancy wasn't tried, and a large one may lie lower there. Relaxations ran to 0.015 eV/Å, looser than the program's default, on 4 k-points with a Gaussian smearing of 0.25 eV. Each energy is a single point on 21 k-points, at a smearing of 0.15 eV, with a search for lower electronic states, extrapolated to no smearing. In those the program solves a few k-points and interpolates to the rest, which isn't its default, and the search's trials take a coarser mesh. The other cells' meshes are about as dense. The other methods are such single points on r²SCAN's lowest structures, scaled to their own volume of Cu: PBEsol (390 eV, lengths × 0.9964) and RPBE (390 eV, lengths × 1.0269). Neighbours are an element's atoms up to 1.25 times as far as its nearest. A segregation energy is a form's energy less that of the guest's lowest form in the perfect crystal, so a negative one means that the boundary binds it. Whether the guest would dissolve or precipitate isn't tested.", "known_errors": "In our tests on 14 cases in metals, twice the area moved the lowest segregation energy by 0.04 eV on average (6% of the mean size, and at most 0.20 eV), and the change in the work of separation by 0.05 eV on average (5% of the mean size, and at most 0.39 eV). Harder searches on other potentials found a form over 0.05 eV lower, in the bulk or at the boundary, in none of 40 random cases, and on the faces in 1 of 40.", "lab_check": "This sort missed its lab check, of segregation energies in metals. Differences between guests' enthalpies in one metal were off by 0.43 eV, or 139% of their measured size. The median of three of our higher-energy boundaries stood for a polycrystal. Ours is the lowest site's energy at 0 K, while a measurement is made hot, and averages over many sites.", "clean_boundary": {"method": "r²SCAN", "crystal": "fcc", "sigma": 11, "disorientation_deg": 50.48, "energy_J_m2": 0.771, "excess_volume_A": 0.24, "work_of_separation_J_m2": 2.65, "roomiest_hole_radius_A": 2.02, "roomiest_hole_radius_in_the_bulk_A": 1.79, "repeat_in_coincidence_cells": 1, "found_by": "A search of 1,352 trials on interatomic potentials, ranked by the learned PET-MAD, varied the grains' slide, the boundary's number of atoms and its repeat, at the crystal's composition. r²SCAN relaxed the lowest candidates, and this is the lowest of those that ended soundly, or the simplest that ties with it."}, "in_the_perfect_crystal": [{"form": "in place of Cu", "r²SCAN": {"site_without_the_guest": {"neighbours": "12 Cu at a mean 2.53 Å", "Voronoi_volume_A3": 11.4}, "guest_to_neighbours_A": {"Cu": [2.61, 2.61, 2.61, 2.61, 2.61, 2.61, 2.61, 2.61, 2.61, 2.61, 2.61, 2.62]}, "guest_Voronoi_volume_A3": 12.6, "largest_move_of_the_host_A": 0.09, "guest_Bader_charge_e": -0.61}}], "at_the_boundary": [{"form": "in place of Cu, 1.5 Å from the plane (the roomiest site)", "such_places_per_nm2": 6.67, "r²SCAN": {"site_without_the_guest": {"neighbours": "12 Cu at a mean 2.63 Å", "Voronoi_volume_A3": 12.9}, "guest_off_that_site_A": 0.57, "guest_to_neighbours_A": {"Cu": [2.49, 2.5, 2.52, 2.53, 2.55, 2.65, 2.67, 2.82, 2.98, 2.99]}, "guest_Voronoi_volume_A3": 14.6, "largest_move_of_the_host_A": 0.17, "guest_Bader_charge_e": -0.6, "segregation_energy_eV": -0.96}}, {"form": "in place of Cu, 1.1 Å from the plane", "such_places_per_nm2": 6.67, "r²SCAN": {"site_without_the_guest": {"neighbours": "11 Cu at a mean 2.56 Å", "Voronoi_volume_A3": 12.4}, "guest_off_that_site_A": 0.51, "guest_to_neighbours_A": {"Cu": [2.32, 2.35, 2.35, 2.66, 2.67, 2.69, 2.77, 2.78]}, "guest_Voronoi_volume_A3": 14.1, "largest_move_of_the_host_A": 0.28, "guest_Bader_charge_e": -0.6, "segregation_energy_eV": -0.94}}, {"form": "in place of Cu, on the plane", "such_places_per_nm2": 6.67, "r²SCAN": {"site_without_the_guest": {"neighbours": "12 Cu at a mean 2.55 Å", "Voronoi_volume_A3": 11.8}, "guest_off_that_site_A": 0.8, "guest_to_neighbours_A": {"Cu": [2.37, 2.38, 2.38, 2.39, 2.67, 2.71, 2.79]}, "guest_Voronoi_volume_A3": 14.2, "largest_move_of_the_host_A": 0.37, "guest_Bader_charge_e": -0.61, "segregation_energy_eV": -0.81}}, {"form": "in place of Cu, 0.6 Å from the plane", "such_places_per_nm2": 6.67, "r²SCAN": {"site_without_the_guest": {"neighbours": "10 Cu at a mean 2.46 Å", "Voronoi_volume_A3": 11.5}, "guest_off_that_site_A": 0.34, "guest_to_neighbours_A": {"Cu": [2.27, 2.35, 2.35, 2.59, 2.63, 2.64, 2.67, 2.67]}, "guest_Voronoi_volume_A3": 13.1, "largest_move_of_the_host_A": 0.17, "guest_Bader_charge_e": -0.61, "segregation_energy_eV": -0.64}}, {"form": "in place of Cu, 2.4 Å from the plane", "such_places_per_nm2": 6.67, "r²SCAN": {"site_without_the_guest": {"neighbours": "11 Cu at a mean 2.50 Å", "Voronoi_volume_A3": 11.5}, "guest_off_that_site_A": 0.53, "guest_to_neighbours_A": {"Cu": [2.33, 2.34, 2.41, 2.42, 2.64, 2.65, 2.69, 2.69]}, "guest_Voronoi_volume_A3": 13.2, "largest_move_of_the_host_A": 0.22, "guest_Bader_charge_e": -0.61, "segregation_energy_eV": -0.58}}, {"form": "in place of Cu, 3.1 Å from the plane", "such_places_per_nm2": 6.67, "r²SCAN": {"site_without_the_guest": {"neighbours": "12 Cu at a mean 2.56 Å", "Voronoi_volume_A3": 11.9}, "guest_off_that_site_A": 0.6, "guest_to_neighbours_A": {"Cu": [2.34, 2.51, 2.56, 2.58, 2.58, 2.63, 2.72, 2.88, 2.9]}, "guest_Voronoi_volume_A3": 13.9, "largest_move_of_the_host_A": 0.53, "guest_Bader_charge_e": -0.6, "segregation_energy_eV": -0.48}}, {"form": "in place of Cu, 3.0 Å from the plane (the tightest site)", "such_places_per_nm2": 6.67, "r²SCAN": {"site_without_the_guest": {"neighbours": "12 Cu at a mean 2.53 Å", "Voronoi_volume_A3": 11.4}, "guest_to_neighbours_A": {"Cu": [2.52, 2.52, 2.58, 2.58, 2.6, 2.6, 2.61, 2.67, 2.68, 2.69, 2.72, 2.72]}, "guest_Voronoi_volume_A3": 12.7, "largest_move_of_the_host_A": 0.16, "guest_Bader_charge_e": -0.61, "segregation_energy_eV": -0.03}}], "lowest_form": {"segregation_energy_eV": {"r²SCAN": -0.96, "PBEsol": -0.84, "RPBE": -0.82}, "agreement": "The methods agree on the sign. In r²SCAN, PBEsol and RPBE the boundary binds the guest. They span 0.14 eV, or 15% of the largest."}, "cohesion": {"method": "The cell is parted at the weakest cut that was found for the clean boundary (others may be as weak) by 13 Å of vacuum, with a dipole correction, and relaxed. The change in the work of separation is the guest's energy on the faces less that in its lowest form at the boundary (Rice and Wang's measure), so a positive one strengthens it and a negative one embrittles it. This is ideal brittle parting, with no plasticity, and it matters only as far as the guest gathers there. r²SCAN relaxed 5 of the potential's forms on the faces.", "lab_check": "This sort passed its lab check, of the sign of a guest's effect on cohesion in metals. Most of those measurements are loose, and the size of the change is unchecked.", "with_the_guest_in_its_lowest_form_on_or_just_under_either_face": {"form": "added, 1.9 Å beyond the outermost plane of a face", "r²SCAN": {"guest_to_neighbours_A": {"Cu": [2.24, 2.24]}, "largest_move_of_the_host_A": 0.13, "guest_Bader_charge_e": -0.56, "change_in_work_function_eV": 0.36, "segregation_energy_eV": -4.12}, "change_in_work_of_separation_eV_per_guest": {"r²SCAN": -3.16, "PBEsol": -3.02, "RPBE": -2.95}, "at_this_coverage": {"r²SCAN": {"J_m2": -0.42, "percent_of_the_clean_work": -15.9}}, "agreement": "The methods agree on the sign. In r²SCAN, PBEsol and RPBE it lowers the work of separation of the boundary. They span 0.21 eV, or 7% of the largest."}, "with_the_guest_left_where_that_cut_finds_it": {"form": "0.6 Å beyond the outermost plane of a face, with one Cu site left empty 2.5 Å away", "r²SCAN": {"site_without_the_guest": {"neighbours": "9 Cu at a mean 2.52 Å"}, "guest_off_that_site_A": 2.49, "guest_to_neighbours_A": {"Cu": [2.25, 2.28]}, "largest_move_of_the_host_A": 0.1, "guest_Bader_charge_e": -0.58, "change_in_work_function_eV": 0.12, "segregation_energy_eV": -3.02}, "change_in_work_of_separation_eV_per_guest": {"r²SCAN": -2.06, "PBEsol": -1.86, "RPBE": -1.98}, "at_this_coverage": {"r²SCAN": {"J_m2": -0.28, "percent_of_the_clean_work": -10.4}}, "agreement": "The methods agree on the sign. In r²SCAN, PBEsol and RPBE it lowers the work of this parting, which isn't the easiest. They span 0.20 eV, or 10% of the largest."}}, "structure": {"about": "The lowest form at the boundary, relaxed in r²SCAN, in Å, from the guest outwards. The boundary is normal to z.", "cell": [[10.113, 0.0, 0.0], [5.057, 11.859, 0.0], [0.0, 0.0, 24.108]], "atoms": "Cl 0.00 0.00 0.00; Cu 1.30 1.09 1.82; Cu -1.33 1.09 1.81; Cu -0.02 -1.13 2.25; Cu 1.27 -1.72 -1.37; Cu -1.29 -1.72 -1.37; Cu 2.56 0.41 -0.54; Cu -2.59 0.41 -0.53; Cu -0.01 -2.78 0.48; Cu 1.27 2.67 -0.39; Cu -1.30 2.67 -0.39; Cu 1.26 1.48 -2.61; Cu -1.28 1.48 -2.61; Cu -0.01 -0.63 -3.20; Cu 2.54 -1.07 2.17; Cu -2.57 -1.07 2.17; Cu -0.01 3.24 1.64; Cu 2.52 -2.71 0.47; Cu -2.55 -2.71 0.47; Cu 2.51 -0.60 -3.13; Cu -2.53 -0.60 -3.13; Cu -0.01 -3.88 -1.66; Cu 3.78 1.05 1.68; Cu 1.26 -0.08 4.08; Cu -1.29 -0.08 4.08; Cu -3.81 1.05 1.68; Cu -0.01 3.66 -2.27; Cu -0.01 2.08 3.78; Cu 3.78 -1.63 -1.31; Cu -3.80 -1.64 -1.31; Cu 1.26 -3.35 2.48; Cu -1.29 -3.35 2.48; Cu 2.52 3.23 1.64; Cu -2.55 3.23 1.64; Cu 3.78 2.61 -0.37; Cu -3.81 2.61 -0.37; Cu 1.25 -2.78 -3.59; Cu -1.27 -2.78 -3.58; Cu 3.78 1.45 -2.56; Cu -3.80 1.45 -2.56; Cu -0.01 4.89 -0.02; Cu 2.52 -3.87 -1.64; Cu -2.55 -3.87 -1.64; Cu -0.01 -2.31 4.40; Cu 2.53 2.08 3.77; Cu 2.52 3.67 -2.27; Cu -2.55 2.08 3.77; Cu -2.55 3.67 -2.27; Cu 1.26 -4.88 0.41; Cu -1.28 -4.88 0.41; Cu 5.04 0.36 -0.47; Cu 1.26 0.43 -5.00; Cu -1.28 0.43 -5.00; Cu -0.01 2.55 -4.51; Cu 2.53 4.90 -0.02; Cu -2.54 4.90 -0.02; Cu 2.52 -2.29 4.37; Cu 3.79 -0.07 4.05; Cu -2.54 -2.28 4.37; Cu -3.81 -0.07 4.05; Cu -5.07 -1.05 2.13; Cu 1.25 4.29 3.42; Cu -1.28 4.29 3.42; Cu -3.81 -3.35 2.47; Cu -5.07 -2.70 0.46; Cu 2.53 2.55 -4.51; Cu -0.01 -1.69 -5.52; Cu -2.55 2.55 -4.51; Cu 3.78 -2.77 -3.56; Cu -3.80 -2.77 -3.56; Cu -5.07 -0.62 -3.14; Cu -0.01 0.97 5.99; Cu -0.01 -5.58 2.55; Cu -3.81 -4.87 0.40; Cu 5.04 3.23 1.64; Cu 2.52 -1.69 -5.49; Cu 3.78 0.42 -4.98; Cu -2.54 -1.69 -5.49; Cu -3.81 0.42 -4.99; Cu -0.01 -4.96 -3.88; Cu 1.25 5.86 -1.94; Cu -1.27 5.86 -1.94; Cu 1.25 4.73 -4.18; Cu -1.28 4.73 -4.18; Cu 1.25 -1.22 6.29; Cu -1.28 -1.22 6.29; Cu 2.52 0.97 5.99; Cu -5.07 -3.85 -1.65; Cu -2.54 0.97 5.99; Cu 1.26 -4.52 4.64; Cu -1.28 -4.52 4.64; Cu 1.25 3.15 5.68; Cu 5.04 2.07 3.75; Cu -1.28 3.15 5.68; Cu 5.04 3.67 -2.26; Cu 2.52 -5.59 2.55; Cu -2.54 -5.60 2.54; Cu 3.78 4.29 3.42; Cu 2.52 -4.95 -3.87; Cu -2.54 -4.95 -3.87; Cu -0.01 1.46 -6.84; Cu 5.05 4.89 -0.03; Cu -5.07 -2.28 4.36; Cu 1.25 -3.88 -5.80; Cu -1.27 -3.88 -5.80; Cu 5.05 2.54 -4.49; Cu 3.78 5.85 -1.95; Cu 3.78 4.73 -4.18; Cu 3.78 -1.21 6.27; Cu -0.01 -3.42 6.59; Cu 2.52 1.46 -6.83; Cu -3.80 -1.21 6.27; Cu -2.54 1.46 -6.83; Cu -0.01 5.29 5.24; Cu 1.25 3.62 -6.41; Cu -1.28 3.62 -6.41; Cu -3.80 -4.51 4.64; Cu 3.78 3.15 5.67; Cu 1.25 -0.59 -7.43; Cu -1.28 -0.59 -7.43; Cu -6.33 -3.35 2.47; Cu -5.07 -1.69 -5.48; Cu 2.52 -3.41 6.59; Cu -2.54 -3.41 6.58; Cu 2.52 5.29 5.25; Cu -2.54 5.29 5.24; Cu 5.05 0.97 5.98; Cu -3.80 -3.88 -5.79; Cu -5.07 -5.60 2.54; Cu -6.33 -4.87 0.41; Cu -5.07 -4.95 -3.87; Cu -0.01 -0.14 8.20; Cu -0.01 -2.83 -7.72; Cu 1.25 2.04 7.90; Cu -1.28 2.04 7.90; Cu 3.79 3.62 -6.41; Cu 3.78 -0.59 -7.43; Cu 6.31 4.29 3.42; Cu -3.81 -0.59 -7.43; Cu -0.01 5.80 -6.09; Cu 2.52 -0.14 8.20; Cu -2.54 -0.14 8.19; Cu 2.52 -2.82 -7.71; Cu -2.54 -2.82 -7.71; Cu 5.04 1.46 -6.83; Cu -0.01 4.23 7.59; Cu 2.52 5.80 -6.09; Cu -2.54 5.80 -6.09; Cu 6.31 5.85 -1.95; Cu 1.25 -2.33 8.50; Cu -1.28 -2.33 8.50; Cu 6.31 4.73 -4.18; Cu -5.07 -3.41 6.58; Cu 3.78 2.04 7.90; Cu 5.05 5.29 5.25; Cu -3.81 2.04 7.90; Cu 2.52 4.23 7.59; Cu 6.31 3.15 5.67; Cu -6.33 -4.51 4.64; Cu -2.54 4.23 7.59; Cu 1.25 -5.52 7.09; Cu -1.28 -5.52 7.09; Cu 1.25 2.47 -8.65; Cu -1.27 2.47 -8.65; Cu -6.33 -3.88 -5.79; Cu -0.01 0.48 -9.51; Cu 1.25 -5.02 -8.02; Cu -0.01 4.70 -8.32; Cu -1.28 -5.02 -8.02; Cu 3.78 -2.32 8.50; Cu -3.80 -2.32 8.49; Cu -5.07 -0.14 8.19; Cu -5.07 -2.82 -7.71; Cu 6.30 3.62 -6.41; Cu -3.80 -5.52 7.08; Cu 3.78 2.47 -8.65; Cu -3.80 2.47 -8.65; Cu 5.05 5.80 -6.10; Cu 1.25 -1.76 -9.59; Cu -1.27 -1.76 -9.59; Cu 2.52 0.48 -9.51; Cu -2.54 0.48 -9.51; Cu 2.52 4.70 -8.32; Cu -2.54 4.70 -8.32; Cu -0.01 -4.48 8.93; Cu 5.04 4.23 7.59; Cu -3.80 -5.02 -8.02; Cu 1.25 0.90 10.13; Cu -1.28 0.90 10.12; Cu -0.01 3.10 9.81; Cu 2.52 -4.48 8.93; Cu -2.54 -4.48 8.93; Cu 3.78 -1.76 -9.59; Cu -3.80 -1.76 -9.59; Cu -0.01 -1.24 10.41; Cu 2.52 3.10 9.81; Cu -2.54 3.10 9.81; Cu -0.01 -4.06 -9.94; Cu 5.05 0.48 -9.51; Cu 2.52 -1.24 10.41; Cu -2.54 -1.24 10.41; Cu 5.05 4.70 -8.32; Cu 3.78 0.90 10.12; Cu -3.80 0.90 10.12; Cu -6.33 -5.52 7.08; Cu 1.25 5.33 9.53; Cu -1.28 5.33 9.53; Cu -0.01 3.53 -10.41; Cu 2.52 -4.06 -9.94; Cu -2.54 -4.06 -9.94; Cu -5.07 -4.48 8.92; Cu 2.52 3.53 -10.41; Cu -2.54 3.53 -10.41; Cu 1.25 -3.46 10.75; Cu -1.27 -3.46 10.75; Cu -6.33 -5.02 -8.02; Cu 5.05 3.10 9.81; Cu 3.78 5.33 9.53; Cu -5.07 -1.24 10.41; Cu 1.25 -0.23 -11.65; Cu -1.27 -0.23 -11.65; Cu -0.01 -2.40 -11.60; Cu -5.07 -4.06 -9.94; Cu 1.25 5.70 -10.36; Cu -1.27 5.70 -10.36; Cu -3.80 -3.46 10.74; Cu 5.05 3.53 -10.41; Cu 2.52 -2.40 -11.60; Cu -2.54 -2.40 -11.60; Cu -0.01 1.87 12.03; Cu 3.78 -0.23 -11.65; Cu -3.80 -0.23 -11.65; Cu 3.78 5.70 -10.36; Cu 2.52 1.87 12.03; Cu -2.54 1.87 12.03; Cu 1.25 4.17 11.69; Cu -1.27 4.17 11.69; Cu 6.31 5.33 9.53; Cu -0.01 -5.44 11.60; Cu -5.07 -2.40 -11.60; Cu -6.33 -3.46 10.74; Cu 3.78 4.17 11.69; Cu 2.52 -5.44 11.60; Cu -2.54 -5.44 11.60; Cu 5.05 1.87 12.03; Cu 6.31 5.70 -10.36; Cu -5.07 -5.44 11.60; Cu 6.31 4.17 11.69"}, "run_times": ["relaxations with the learned potential PET-MAD, which propose the guest's sites, 3 runs (108 to 248 atoms): 149 to 631 s each on 16 vCPUs (AMD EPYC, Intel Xeon).", "r²SCAN relaxation, 4 runs (108 to 109 atoms): 95 to 320 s each on 8 vCPUs (AMD EPYC).", "r²SCAN single point, with a search for lower electronic states, in the DFT code (108 atoms): 354 s on 16 vCPUs (AMD EPYC).", "r²SCAN single point, with a search for lower electronic states, in the DFT code, 2 runs (108 to 248 atoms): 31 to 106 s each on one H200.", "PBEsol stresses of the perfect crystal, for its lattice, in the DFT code (1 atoms): 4 s on 16 vCPUs (AMD EPYC).", "PBEsol single point, with a search for lower electronic states, in the DFT code, 2 runs (108 atoms): 428 to 451 s each on 8 vCPUs (AMD EPYC).", "RPBE stresses of the perfect crystal, for its lattice, in the DFT code (1 atoms): 5 s on 16 vCPUs (AMD EPYC).", "RPBE single point, with a search for lower electronic states, in the DFT code, 2 runs (108 atoms): 426 to 662 s each on 8 vCPUs (AMD EPYC).", "r²SCAN relaxation, 12 runs (248 to 249 atoms): 231 to 847 s each on 16 vCPUs (AMD EPYC, Intel Xeon, Intel Xeon Platinum 8488C).", "r²SCAN single point, with a search for lower electronic states, in the DFT code (248 atoms): 1,270 s on 32 vCPUs (Intel Xeon).", "r²SCAN single point, with a search for lower electronic states, in the DFT code, 9 runs (248 to 249 atoms): 72 to 117 s each on one H100.", "PBEsol single point, with a search for lower electronic states, in the DFT code, 4 runs (248 to 249 atoms): 43 to 59 s each on one H100.", "PBEsol single point, with a search for lower electronic states, in the DFT code (248 atoms): 599 s on 32 vCPUs (Intel Xeon).", "RPBE single point, with a search for lower electronic states, in the DFT code, 4 runs (248 to 249 atoms): 42 to 62 s each on one H100.", "RPBE single point, with a search for lower electronic states, in the DFT code (248 atoms): 1,033 s on 32 vCPUs (Intel Xeon).", "r²SCAN relaxation (248 atoms): 18 s on one H200.", "r²SCAN relaxation, 6 runs (248 to 249 atoms): 22 to 47 s each on one H100."]}